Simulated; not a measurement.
{"material": "Immm V₃B₄(001) on Fm-3m SrTe(100)", "family": "metals on semiconductors and insulators", "design": {"substrate": "SrTe", "film": "V3B4", "fit": 1}, "method": "One abrupt interface between two stoichiometric slabs in vacuum, at 0 K, with the film strained to the substrate. Each crystal was relaxed beforehand in r²SCAN+rVV10 in VASP. The learned potential PET-MAD ranked its faces and endings, and with D3 chose the arrangement, and but for a ferromagnet set the film's thinning and inner displacements and each slab's far face, which DFT holds as they are. r²SCAN+rVV10 in our DFT code (PAW, 480 eV, dipole correction) relaxed up to 6 Å on each side of the interface, and the same atoms of each slab alone, for up to three pairs of endings. The values are those of the pair with the highest work of separation less what its two cuts cost in the potential. Band edges are those of the unstrained bulk crystals in HSE06, plus any spin–orbit shift from r²SCAN in VASP, lined up by the atoms' potentials in each slab's middle, and followed to the interface along any field there.", "check_against_measurements": {"summary": "The barriers were compared with published measurements on 249 pairs, whatever face was measured and with a pair's two barriers related by its measured gap, and were 0.45 eV off for electrons and 0.53 for holes (root mean square), with the largest misses on wide gaps. Their differences between two substrates under one metal beat predicting none, though for electrons only narrowly without the gaps of over 5 eV, but those between two metals on one substrate didn't: they were 0.44 eV off against 0.38, though 70% of those measured at 0.2 eV or more had the right sign. The works were compared with those of 62 pairs, mostly from liquid drops on ceramics or glass and then raised by 28% (the median by which the solid metals' calculated surface energies exceed their liquids' measured surface tensions), and were 0.76 J/m² too high on average, most of all on nitrides, SiC and diamond, and their differences were worse than predicting none (1.04 against 0.54 J/m²). The dipole is unchecked. Where two metals' barriers were calculated to differ by 0.65 eV or more, the measured difference was typically a third of that, so a ranking of metals is the calculation's, and may not hold in real contacts. The 25 electron barriers that were calculated at 0.6 eV or less, with 1.5 eV or more for holes, were 0.5 eV too low on average. About a fifth of the library was added after this comparison: most of its magnets, ordered alloys and semimetals, every crystal of over 24 atoms, and those with Pr, Nd or a noble gas. Eleven electron barriers with those metals, seven of them Cr's, were then 0.77 eV off, or 0.43 without Cr on BN, which was 2.2 eV too low. Three more were stopped unfinished.", "properties": {"electron barrier": {"bar": "missed, with an error in a change of substrate of 0.63 eV, against a bar of 0.40 and 1.31 for predicting no change", "least_change_taken_as_resolved": "0.65 eV"}, "hole barrier": {"bar": "missed, with an error in a change of substrate of 0.80 eV, against a bar of 0.40 and 1.71 for predicting no change", "least_change_taken_as_resolved": "0.8 eV"}}, "failed": {"a barrier's change between two metals on one substrate": "an error of 0.44 eV, against a bar of 0.40 and 0.38 for predicting no change", "work of separation": "an error in a change of 1.04 J/m², against a bar of 0.45 and 0.54 for predicting no change"}}, "known_limit": "Against measurements of liquid metals on crystals with a gap, this method's works of separation did worse than predicting no change. They are those of ideal, clean faces, and can be many times the measured ones, above all on diamond, SiC and nitrides. Our DFT code often warns that a k-mesh, which is shifted off Γ, lacks the crystal's symmetry. For 107 bulk crystals with that warning, the HSE06 gaps were within 0.1 eV of VASP's. Its effect on the slabs is untested.", "warnings": ["Nothing tests whether the two crystals would react, or whether this interface could be grown. Other faces, endings or oxygen contents can give very different values."], "substrate": {"formula": "SrTe", "space_group": "Fm-3m", "lattice_lengths_A": [6.679, 6.679, 6.679], "face": "(100)", "cells_in_the_ending": 1, "outer_planes_before_relaxing": "SrTe, SrTe at 3.3 Å", "hse06_gap_eV": 2.2, "spin_orbit_coupling_included": true, "bare_ionisation_energy_eV": 4.61, "bare_electron_affinity_eV": 2.42}, "film": {"formula": "V3B4", "space_group": "Immm", "lattice_lengths_A": [2.967, 3.022, 13.148], "face": "(001)", "cells_in_the_ending": 1, "outer_planes_before_relaxing": "V, B at 0.7 Å, B at 1.6 Å, V at 2.5 Å", "bare_work_function_eV": 4.09}, "fit": "5 cells of V₃B₄(001) on 2 of SrTe(100), with [120] along [001], in 44.6 Å² and 94 atoms; the film is strained by +0.7% and −1.1% in the plane and +0.3% along its normal", "values": {"electron_barrier_eV": 0.38, "hole_barrier_eV": 1.82, "work_of_separation_J_per_m2": 1.22, "shortest_distance_across_A": 2.89, "interface_dipole_eV": 1.3}, "standard_errors": {}, "definitions": {"electron_barrier_eV": "The substrate's conduction edge less the Fermi level.", "hole_barrier_eV": "The Fermi level less the substrate's valence edge.", "work_of_separation_J_per_m2": "The energy to part the interface into two relaxed slabs, with the film still strained.", "shortest_distance_across_A": "The shortest distance between an atom of the substrate and one of the film.", "interface_dipole_eV": "How far joining raises the film's levels against the substrate's, from where a common vacuum level puts them."}, "search": ["the learned potential PET-MAD, with D3's dispersion, relaxed 32 placings, and has a work of separation of 1.50 J/m² for this one", "SrTe ends, before relaxing and in one cell of its face, in SrTe, SrTe at 3.3 Å", "V₃B₄ ends, before relaxing and in one cell of its face, in V, B at 0.7 Å, B at 1.6 Å, V at 2.5 Å"], "other_endings": [], "bonding": "shortest distance across 2.89 Å (V–Te, the film's atom first); contacts within 1.17 times their covalent radii and 0.7 Å of both atoms' shortest: V–Te 9.0 per nm² at 2.89 Å, V–Sr 11.2 per nm² at 2.93–3.46 Å, B–Sr 2.2 per nm² at 3.13 Å", "structure": {"cell_A": [[4.723, 4.723, 0.0], [-4.723, 4.723, 0.0], [0.0, 0.0, 44.8]], "symbols": "Sr Te Sr Te Sr Te Sr Te Sr Te Sr Te Sr Te Sr Te Sr Te Sr Te Sr Te Sr Te V B B V B B V V B B V B B V V B B V B B V V B B V B B V V B B V B B V V B B V B B V V B B V B B V V B B V B B V V B B V B B V V B B V B B V", "substrate_atoms": 24, "positions_from_the_learned_potential_A": [[-2.36, 7.09, 7.2], [-4.72, 4.73, 7.07], [-4.72, 4.73, 10.42], [2.36, 2.37, 10.46], [2.36, 2.36, 13.77], [-4.72, 4.72, 13.77], [0.0, 0.0, 17.1], [2.36, 2.36, 17.1], [-2.35, 7.08, 20.42], [-4.71, 4.72, 20.41], [-4.69, 4.72, 23.64], [-2.34, 7.09, 23.84], [-2.36, 2.36, 7.2], [0.0, 4.73, 7.07], [0.01, 4.73, 10.42], [-2.36, 2.37, 10.46], [-2.36, 2.36, 13.77], [0.0, 4.72, 13.77], [0.0, 4.72, 17.1], [2.36, 7.08, 17.1], [-2.35, 2.36, 20.42], [0.01, 4.72, 20.45], [0.02, 4.72, 23.72], [-2.34, 2.35, 23.86], [0.02, 4.72, 37.73], [-0.93, 6.6, 37.2], [0.49, 6.14, 36.23], [-1.4, 5.19, 35.34], [0.49, 6.14, 34.5], [-0.93, 6.61, 33.57], [-2.82, 5.67, 32.89], [-1.87, 3.78, 31.26], [-2.81, 5.67, 30.59], [-1.4, 5.19, 29.64], [0.49, 6.13, 28.79], [-1.38, 5.18, 27.89], [-2.82, 5.64, 27.02], [-1.0, 6.66, 26.35], [-0.93, 1.88, 37.73], [-1.87, 3.77, 37.2], [-0.46, 3.3, 36.23], [-2.35, 2.36, 35.34], [-0.46, 3.3, 34.5], [-1.87, 3.78, 33.57], [0.96, 7.55, 32.89], [1.91, 5.67, 31.26], [0.96, 7.55, 30.59], [-2.35, 2.36, 29.66], [-0.45, 3.31, 28.79], [-2.35, 2.36, 27.93], [0.93, 7.54, 27.02], [-1.93, 3.73, 26.35], [2.85, 3.77, 37.73], [1.91, 5.66, 37.2], [3.32, 5.19, 36.23], [1.43, 4.25, 35.34], [3.32, 5.19, 34.5], [1.91, 5.66, 33.57], [0.02, 4.72, 32.89], [0.96, 2.83, 31.26], [0.02, 4.72, 30.58], [1.43, 4.25, 29.64], [3.32, 5.2, 28.82], [1.41, 4.26, 27.89], [0.02, 4.72, 26.85], [1.97, 5.71, 26.35], [-2.82, 5.66, 37.73], [0.96, 2.83, 37.2], [-2.34, 7.08, 36.23], [0.49, 1.41, 35.34], [-2.35, 7.08, 34.5], [0.96, 2.83, 33.57], [-0.93, 1.89, 32.89], [-4.71, 4.72, 31.26], [-0.93, 1.89, 30.59], [0.49, 1.42, 29.67], [-2.35, 7.08, 28.81], [0.5, 1.43, 27.96], [-0.9, 1.9, 27.02], [1.03, 2.78, 26.35], [0.96, 7.55, 37.73], [-4.7, 4.72, 37.2], [-3.29, 4.25, 36.23], [-0.46, 8.03, 35.34], [-3.29, 4.25, 34.5], [-4.71, 4.72, 33.57], [2.85, 3.78, 32.89], [-0.93, 6.61, 31.26], [2.84, 3.78, 30.59], [-0.46, 8.02, 29.67], [-3.29, 4.24, 28.82], [-0.47, 8.01, 27.96], [2.85, 3.8, 27.03], [-4.71, 4.72, 26.52]], "relaxed_positions_A": [[-2.36, 7.09, 7.2], [-4.72, 4.73, 7.07], [-4.72, 4.73, 10.42], [2.36, 2.37, 10.46], [2.36, 2.36, 13.77], [-4.72, 4.72, 13.77], [0.0, 0.0, 17.1], [2.36, 2.36, 17.1], [-2.35, 7.08, 20.44], [-4.71, 4.72, 20.4], [-4.71, 4.72, 23.62], [-2.35, 7.08, 23.82], [-2.36, 2.36, 7.2], [0.0, 4.73, 7.07], [0.01, 4.73, 10.42], [-2.36, 2.37, 10.46], [-2.36, 2.36, 13.77], [0.0, 4.72, 13.77], [0.0, 4.72, 17.1], [2.36, 7.08, 17.1], [-2.35, 2.36, 20.44], [0.01, 4.72, 20.41], [0.01, 4.72, 23.7], [-2.35, 2.36, 23.83], [0.02, 4.72, 37.75], [-0.93, 6.6, 37.22], [0.49, 6.14, 36.26], [-1.4, 5.19, 35.36], [0.49, 6.14, 34.53], [-0.93, 6.61, 33.6], [-2.82, 5.66, 32.92], [-1.87, 3.78, 31.28], [-2.81, 5.66, 30.6], [-1.39, 5.19, 29.65], [0.49, 6.12, 28.8], [-1.37, 5.18, 27.87], [-2.81, 5.63, 27.04], [-1.0, 6.69, 26.36], [-0.93, 1.88, 37.75], [-1.87, 3.77, 37.22], [-0.46, 3.3, 36.26], [-2.35, 2.36, 35.36], [-0.46, 3.3, 34.53], [-1.87, 3.77, 33.6], [0.96, 7.55, 32.92], [1.91, 5.66, 31.28], [0.96, 7.55, 30.61], [-2.35, 2.36, 29.68], [-0.46, 3.32, 28.8], [-2.35, 2.36, 27.95], [0.93, 7.53, 27.05], [-1.96, 3.71, 26.35], [2.85, 3.77, 37.75], [1.91, 5.66, 37.22], [3.32, 5.19, 36.26], [1.43, 4.25, 35.36], [3.32, 5.19, 34.53], [1.91, 5.66, 33.6], [0.02, 4.72, 32.92], [0.96, 2.83, 31.28], [0.02, 4.72, 30.6], [1.43, 4.25, 29.65], [3.32, 5.19, 28.83], [1.4, 4.26, 27.87], [0.02, 4.72, 26.83], [1.99, 5.73, 26.35], [-2.82, 5.66, 37.75], [0.96, 2.83, 37.22], [-2.34, 7.08, 36.26], [0.49, 1.41, 35.36], [-2.35, 7.08, 34.53], [0.96, 2.83, 33.6], [-0.93, 1.89, 32.92], [-4.71, 4.72, 31.28], [-0.93, 1.89, 30.61], [0.49, 1.42, 29.69], [-2.35, 7.08, 28.83], [0.5, 1.43, 27.97], [-0.9, 1.91, 27.05], [1.03, 2.75, 26.36], [0.96, 7.55, 37.75], [-4.71, 4.71, 37.22], [-3.29, 4.25, 36.26], [-0.46, 8.03, 35.36], [-3.29, 4.25, 34.53], [-4.71, 4.72, 33.6], [2.85, 3.77, 32.92], [-0.93, 6.61, 31.28], [2.84, 3.78, 30.6], [-0.46, 8.02, 29.69], [-3.29, 4.25, 28.83], [-0.47, 8.01, 27.97], [2.84, 3.81, 27.04], [-4.71, 4.72, 26.55]], "largest_force_eV_per_A": 0.039}, "run_times": ["structure search with the learned potential PET-MAD and D3 (94 atoms): 100 s on 16 vCPUs (AMD EPYC).", "r²SCAN+rVV10 potentials and edges of a bulk crystal in our DFT code (2 atoms): 7 s on 16 vCPUs (AMD EPYC).", "HSE06 band edges of a bulk crystal in our DFT code (2 atoms): 7 s on 16 vCPUs (AMD EPYC).", "r²SCAN+rVV10 relaxation of a slab in our DFT code, 3 runs (24 to 94 atoms): 34 to 330 s each on 16 vCPUs (AMD EPYC, Intel Xeon).", "r²SCAN+rVV10 single point of a slab in our DFT code, 3 runs (24 to 94 atoms): 30 to 441 s each on 16 vCPUs (AMD EPYC, Intel Xeon)."]}